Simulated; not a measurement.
{"formula": "Ca2Mn2P2N", "space_group": "C2/m", "property": "magnetocrystalline anisotropy and orbital moments", "method": {"name": "r²SCAN with spin–orbit coupling, in the projected form, by second variation, summed by tetrahedra", "program": "dft", "known_error": "On 20 ferromagnetic metals in our tests, given their measured structures and orders, it had the measured easy direction for 16 and the anisotropy constant within a factor of two for 10, but another order can reverse its sign. r²SCAN has no unique form for spins that can tilt. On 60 random magnets with small cells, in the DFT code but with smearing, older PAW data and coarser k-meshes, the spin–orbit part in its multicollinear form, which we trust less, differed from the projected form's by a median of 21%, and had the other sign for 6. In the projected form, second variation came within 10% of self-consistent runs for 56 of the 58 of those that had both."}, "notes": ["In the calculated order, spins are opposed in all of the Mn–Mn pairs at 2.81 Å and in none at 3.70 Å. The real crystal's pattern can be another.", "The anisotropy is for 0 K, and includes the dipolar energy. We haven't tested the orbital moments against measurements.", "The remaining notes are on the crystal's structure and ground state.", "r²SCAN can give a metal moments that are too large, or that the real one lacks, and can choose the wrong order."], "values": {"anisotropy_constant_MJ_per_m3": 0.031, "anisotropy_energy_meV_per_magnetic_atom": 0.011, "easy_axis": "[0.26 0 1]", "hard_axis": "[1 0 0.23]", "direction_is_clear_of_the_k_point_error": true, "orbital_moments_μB": {"spins along [0.26 0 1]": {"Mn": -0.001}, "spins along b": {"Mn": 0.005}}}, "structure": {"cell": {"a": 11.192, "b": 3.704, "c": 6.81, "beta": 122.34}, "sites": [["Ca", "4i", 0.4434, 0, 0.7042], ["Mn", "4i", 0.1859, 0, 0.0707], ["P", "4i", 0.1802, 0, 0.7128], ["N", "2a", 0, 0, 0]], "relaxed_in": "r²SCAN", "starting_structure": "a guess, made by putting other elements into a known structure and scaling its cell"}, "ground_state": {"method": "r²SCAN", "program": "dft", "energy_above_hull_meV_per_atom": 3, "magnetic_order": "antiferromagnetic"}, "notes_on_the_results": {"notes": ["Spin–orbit coupling is added to the collinear state by second variation. In r²SCAN the spin moments within atomic spheres are Mn ±2.79, P ±0.07 μB.", "The easiest direction is [0.26 0 1]. Spins along b cost 0.0115 meV per magnetic atom more, and along [1 0 0.23], the hardest, 0.0734. The barrier between the first two is K = 0.0308 MJ/m³, to within about 0.0079 from the k-points and how they are summed.", "In meV per magnetic atom, the energy along b less that along [0.26 0 1] is made of +0.0120 from spin–orbit coupling in second variation with smearing, +0.0005 from removing the smearing and −0.0010 from the dipolar fields between the atoms (without a sample's shape). Half the change in each element's spin–orbit energy is Ca +0.0009, Mn +0.0310, P −0.0167, N −0.0017. That splits what two elements cause together equally between them, and would add up to the first part if second order were exact.", "Orbital moments are means over a site's atoms, projected on orthogonalised (Löwdin) atomic orbitals, in second variation, and positive where parallel to the atom's spin.", "The dipolar part is summed over the spin density of the run without spin–orbit coupling. It leaves out each atom's field on itself, taking an atom to be all the points that lie nearest to it. With touching spheres as the atoms, it would be −0.0024 meV per magnetic atom, in place of −0.0010.", "In its projected form, r²SCAN sees the spin density only along the direction that is being tested, so a tilt of the spins away from that direction has no exchange field.", "The finest k-mesh has 1,440 points. The directions' energies are summed on it by tetrahedra, which have no smearing but converge more slowly with the k-mesh. The density, the spin and orbital moments and the elements' shares have a Gaussian smearing of 0.1 eV. The PAW data and the cutoff, of 561 eV, are the defaults of the DFT code."]}, "run_times": {"this_property": ["r²SCAN single point (14 atoms, 180 k-points, spin-polarised): 27 s on 8 vCPUs (Intel Xeon).", "NumPy and SciPy, dipolar sum over the spin density: 5 s on 8 vCPUs (Intel Xeon).", "r²SCAN single point with force-theorem magnetic anisotropy, continued from the converged state (14 atoms, 180 k-points, 1,440-point k-mesh for the non-self-consistent bands, spin-polarised): 5.7 min on 8 vCPUs (Intel Xeon).", "Together these used 50 vCPU-minutes."]}}